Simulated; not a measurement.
{"formula": "Pt2HfGe", "space_group": "Cmcm", "property": "Bader charges", "method": {"name": "r²SCAN, with Bader's analysis of the density", "program": "our DFT code", "known_error": "In our tests on over 100 crystals, our DFT code's and VASP's mean charges of an element differed by 0.01 e in the median, and by about 0.3 e at most, in perchlorates, where our DFT code's match a calculation with all the electrons."}, "notes": ["A Bader charge is not an oxidation state: in a salt it's usually smaller, and in an alloy it also counts how the atoms share the space.", "Our own script averages the atoms' charges, and gives any maximum of the density on a bond between two like atoms of a non-metal or metalloid to those atoms.", "Electrons between the atoms, as in an electride, count as an atom's unless the density has a maximum there.", "The values leave out spin–orbit coupling."], "structure": {"cell": {"a": 3.807, "b": 10.031, "c": 6.976}, "sites": [["Pt", "8f", 0, 0.1305, 0.0491], ["Hf", "4c", 0, 0.4509, 0.25], ["Ge", "4c", 0, 0.7331, 0.25]], "relaxed_in": "r²SCAN", "starting_structure": "a guess, made by putting other elements into a known structure and scaling its cell"}, "values": {"mean_charges_e": {"Pt": -1.05, "Hf": 1.92, "Ge": 0.18}, "mean_basin_volumes_Å3": {"Pt": 20.1, "Hf": 13.0, "Ge": 13.3}}, "ground_state": {"method": "r²SCAN", "program": "our DFT code", "energy_above_hull_meV_per_atom": 100, "magnetic_order": "none"}, "run_times": {"this_property": ["Our DFT code, r²SCAN single point with Bader charges (8 atoms, 750 k-points): 39 s on 4 vCPUs (AMD EPYC)."]}}